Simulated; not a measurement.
{"material": "Fm-3m NaH(100) on Fm-3m Rb₂Se(111)", "family": "junctions of semiconductors and insulators", "design": {"substrate": "Rb2Se", "film": "NaH", "fit": 1}, "method": "One abrupt interface between two stoichiometric slabs in vacuum, at 0 K, with the film strained to the substrate. Indices are on the axes of each space group's standard setting. Each crystal was relaxed beforehand in r²SCAN+rVV10 in VASP. The learned potential PET-MAD ranked its faces and endings, and with D3 chose the arrangement, and but for magnetic metals and some other magnets set the film's thinning and inner displacements and each slab's far face, which DFT holds as they are. r²SCAN+rVV10 in our DFT code (PAW, 480 eV, dipole correction) relaxed up to 6 Å on each side of the interface, and the same atoms of each slab alone, for up to three pairs of endings. The values are those of the pair with the highest work of separation less the cost of its two cuts, which is the potential's less what the bare slabs gain in DFT. Band edges are those of the unstrained bulk crystals in HSE06, plus any spin–orbit shift from r²SCAN in VASP, lined up by the atoms' potentials in each slab's middle, and followed to the interface along any field there.", "check_against_measurements": {"summary": "The valence offsets were compared with published measurements on 103 pairs, whatever face was measured, and the conduction offsets on 40, many of them derived from measured gaps. They were 0.91 and 0.93 eV off (root mean square). Half of the valence offsets were within 0.38 eV, but 19 missed by over 1 eV, and the worst by 3.9 eV. Sorted afterwards, those with a face that is said to be made neutral by a partly filled plane, or with a warning of a field, did no better than predicting no change, and those with a gap of over 6 eV were about 1.2 eV off. The work and the dipole are unchecked. About a fifth of the library was added after this comparison: most of its magnets, ordered alloys and semimetals, every crystal of over 24 atoms, and those with Pr, Nd or a noble gas.", "properties": {"valence offset": {"bar": "missed, with a mean error in a change of 0.92 eV, against a bar of 0.35 and 1.76 for predicting no change", "least_change_taken_as_resolved": "0.95 eV"}, "conduction offset": {"bar": "missed, with a mean error in a change of 0.70 eV, against a bar of 0.35 and 1.42 for predicting no change", "least_change_taken_as_resolved": "0.95 eV"}}}, "known_limit": "Our DFT code often warns that a k-mesh, which is shifted off Γ, lacks the crystal's symmetry. For 107 bulk crystals with that warning, the HSE06 gaps were within 0.1 eV of VASP's. Its effect on the slabs is untested.", "warnings": ["Nothing tests how far the two crystals would react in time, or whether this interface could be grown. Other faces, endings or oxygen contents can give very different values."], "substrate": {"formula": "Rb2Se", "space_group": "Fm-3m", "lattice_lengths_A": [7.993, 7.993, 7.993], "face": "(111)", "cells_in_the_ending": 1, "outer_planes_before_relaxing": "Rb, Se at 1.2 Å, Rb at 2.3 Å", "on_the_relaxed_bare_face": "each element's outermost atom lies at a depth of 0.0 Å for Rb and 1.2 Å for Se", "hse06_gap_eV": 2.63, "r2scan_rvv10_gap_without_spin_orbit_coupling_eV": 2.12, "spin_orbit_coupling_included": true, "bare_ionisation_energy_eV": 3.39, "bare_electron_affinity_eV": 0.76}, "film": {"formula": "NaH", "space_group": "Fm-3m", "lattice_lengths_A": [4.759, 4.759, 4.759], "face": "(100)", "cells_in_the_ending": 1, "outer_planes_before_relaxing": "NaH, NaH at 2.4 Å", "on_the_relaxed_bare_face": "each element's outermost atom lies at a depth of 0.0 Å for H and 0.0 Å for Na", "note": "The lattice lengths are the unstrained crystal's, and the bare levels the strained film's.", "hse06_gap_eV": 4.9, "r2scan_rvv10_gap_without_spin_orbit_coupling_eV": 4.4, "spin_orbit_coupling_included": false, "bare_ionisation_energy_eV": 5.0, "bare_electron_affinity_eV": 0.1}, "fit": "12 cells of NaH(100) on 5 of Rb₂Se(111), with [001] along [1-21], in 138.3 Å² and 252 atoms; the film is strained by +2.9% and −1.0% in the plane and −0.1% along its normal", "values": {"valence_offset_eV": -0.84, "conduction_offset_eV": 1.43, "work_of_separation_J_per_m2": 0.17, "shortest_distance_across_A": 2.88, "interface_dipole_eV": 0.77, "alignment": "straddling (type I), with the lower conduction edge in Rb₂Se and the higher valence edge in Rb₂Se"}, "standard_errors": {}, "definitions": {"valence_offset_eV": "The film's valence edge less the substrate's.", "conduction_offset_eV": "The film's conduction edge less the substrate's.", "work_of_separation_J_per_m2": "The energy to part the interface into two relaxed slabs, with the film still strained.", "shortest_distance_across_A": "The shortest distance between an atom of the substrate and one of the film.", "interface_dipole_eV": "How far joining raises the film's levels against the substrate's, from where a common vacuum level puts them."}, "search": ["the learned potential PET-MAD, with D3's dispersion, relaxed 32 placings, and has a work of separation of 0.28 J/m² for this one", "Rb₂Se ends, before relaxing and in one cell of its face, in Rb, Se at 1.2 Å, Rb at 2.3 Å", "NaH ends, before relaxing and in one cell of its face, in NaH, NaH at 2.4 Å"], "other_endings": [], "bonding": "shortest distance across 2.88 Å (H–Rb, the film's atom first); contacts within 1.17 times their covalent radii and 0.7 Å of both atoms' shortest: H–Rb 0.7 per nm² at 2.88 Å, Na–Se 1.4 per nm² at 3.12–3.28 Å, Na–Rb 6.5 per nm² at 3.20–3.54 Å", "structure": {"cell_A": [[0.0, 9.789, 0.0], [-14.129, -4.894, 0.0], [0.0, 0.0, 50.4]], "symbols": "Rb Se Rb Rb Se Rb Rb Se Rb Rb Se Rb Rb Se Rb Rb Se Rb Rb Se Rb Rb Se Rb Rb Se Rb Rb Se Rb Rb Se Rb Rb Se Rb Rb Se Rb Rb Se Rb Rb Se Rb Rb Se Rb Rb Se Rb Rb Se Rb Rb Se Rb Rb Se Rb Na H Na H Na H Na H Na H Na H Na H Na H Na H Na H Na H Na H Na H Na H Na H Na H Na H Na H Na H Na H Na H Na H Na H Na H Na H Na H Na H Na H Na H Na H Na H Na H Na H Na H Na H Na H Na H Na H Na H Na H Na H Na H Na H Na H Na H Na H Na H Na H Na H Na H Na H Na H Na H Na H Na H Na H Na H Na H Na H Na H Na H Na H Na H Na H Na H Na H Na H Na H Na H Na H Na H Na H Na H Na H Na H Na H Na H Na H Na H Na H Na H Na H Na H Na H Na H Na H Na H Na H Na H Na H Na H Na H Na H Na H Na H Na H", "substrate_atoms": 60, "positions_from_the_learned_potential_A": [[-11.31, 3.27, 7.53], [-11.31, 0.01, 8.7], [-8.48, 1.64, 9.91], [-11.3, 0.0, 12.2], [-8.48, 1.63, 13.36], [-11.3, 3.26, 14.51], [-8.48, 1.63, 16.82], [-11.3, 3.26, 17.97], [-11.3, 0.0, 19.13], [-11.28, 3.25, 21.45], [-11.33, -0.04, 22.65], [-8.47, 1.56, 23.53], [-5.65, 3.27, 7.53], [-5.65, 0.01, 8.7], [-2.82, 1.64, 9.91], [-5.65, 0.0, 12.2], [-2.83, 1.63, 13.36], [-5.65, 3.26, 14.51], [-2.83, 1.63, 16.82], [-5.65, 3.26, 17.97], [-5.65, 0.0, 19.13], [-5.66, 3.27, 21.41], [-5.67, 0.01, 22.54], [-2.83, 1.6, 23.46], [-8.48, -1.62, 7.53], [-8.48, 4.9, 8.7], [-5.65, 6.53, 9.91], [-8.48, 4.89, 12.2], [-5.65, 6.53, 13.36], [-8.48, -1.63, 14.51], [-5.65, 6.53, 16.82], [-8.48, -1.63, 17.97], [-8.48, 4.89, 19.13], [-8.48, -1.65, 21.44], [-8.43, 4.87, 22.66], [-5.65, 6.55, 23.5], [-0.0, 3.27, 7.53], [-0.0, 0.01, 8.7], [-11.3, -3.26, 9.91], [0.0, 0.0, 12.2], [-11.3, -3.26, 13.36], [0.0, 3.26, 14.51], [-11.3, -3.26, 16.82], [0.0, 3.26, 17.97], [0.0, 0.0, 19.13], [-14.12, -1.64, 21.42], [-14.11, 4.9, 22.55], [-11.29, -3.34, 23.54], [-2.83, 8.16, 7.53], [-2.83, 4.9, 8.7], [-14.13, 1.64, 9.91], [-2.83, 4.89, 12.2], [0.0, 6.53, 13.36], [-2.83, 8.16, 14.51], [0.0, 6.53, 16.82], [-2.83, 8.16, 17.97], [-2.83, 4.89, 19.13], [-2.82, 8.16, 21.43], [-2.82, 4.87, 22.62], [-14.12, 1.64, 23.47], [-5.09, 0.13, 42.85], [-5.09, 7.47, 42.87], [-5.08, 2.59, 40.49], [-5.09, 0.14, 40.48], [-5.09, 0.13, 38.12], [-2.73, 0.13, 38.12], [-5.09, 7.48, 35.74], [-5.09, 0.13, 35.74], [-5.09, 0.13, 33.36], [-7.44, 0.13, 33.36], [-5.09, 7.48, 30.98], [-5.09, 0.13, 30.98], [-5.07, 0.17, 28.72], [-5.08, 7.48, 28.67], [-5.03, 7.58, 26.45], [-5.01, 0.16, 26.44], [-12.15, -2.31, 42.85], [-12.16, 5.03, 42.87], [-12.14, 0.14, 40.49], [-12.15, -2.31, 40.48], [-12.15, -2.31, 38.12], [-9.8, -2.31, 38.12], [-12.15, 5.03, 35.74], [-12.15, -2.31, 35.74], [-12.15, -2.31, 33.36], [-0.38, 2.58, 33.36], [-12.15, 5.03, 30.98], [-12.15, -2.31, 30.98], [-12.14, -2.28, 28.59], [-12.17, 5.01, 28.65], [-12.28, 4.97, 26.36], [-12.11, -2.36, 26.18], [-9.8, 0.13, 42.85], [-9.8, -2.31, 42.87], [-9.79, 2.59, 40.49], [-9.8, 0.14, 40.48], [-9.8, 0.13, 38.12], [-7.44, 0.13, 38.12], [-9.8, -2.31, 35.74], [-9.8, 0.13, 35.74], [-9.8, 0.13, 33.36], [-12.15, 0.13, 33.36], [-9.8, -2.31, 30.98], [-9.8, 0.13, 30.98], [-9.79, 0.15, 28.6], [-9.78, -2.29, 28.62], [-9.69, -2.26, 26.33], [-9.66, 0.2, 26.23], [-7.44, 2.58, 42.85], [-7.45, 0.13, 42.87], [-7.43, 5.04, 40.49], [-7.44, 2.59, 40.48], [-7.44, 2.58, 38.12], [-5.09, 2.58, 38.12], [-7.44, 0.13, 35.74], [-7.44, 2.58, 35.74], [-7.44, 2.58, 33.36], [-9.8, 2.58, 33.36], [-7.44, 0.13, 30.98], [-7.44, 2.58, 30.98], [-7.46, 2.61, 28.6], [-7.42, 0.12, 28.63], [-7.3, 0.08, 26.31], [-7.51, 2.53, 26.17], [-5.09, 5.03, 42.85], [-5.09, 2.58, 42.87], [-5.08, 7.48, 40.49], [-5.09, 5.03, 40.48], [-5.09, 5.03, 38.12], [-2.73, 5.03, 38.12], [-5.09, 2.58, 35.74], [-5.09, 5.03, 35.74], [-5.09, 5.03, 33.36], [-7.44, 5.03, 33.36], [-5.09, 2.58, 30.98], [-5.09, 5.03, 30.98], [-5.1, 5.01, 28.53], [-5.1, 2.61, 28.6], [-5.12, 2.57, 26.25], [-5.16, 5.08, 26.1], [-2.73, 2.58, 42.85], [-2.74, 0.13, 42.87], [-2.72, 5.04, 40.49], [-2.73, 2.59, 40.48], [-2.73, 2.58, 38.12], [-0.38, 2.58, 38.12], [-2.73, 0.13, 35.74], [-2.73, 2.58, 35.74], [-2.73, 2.58, 33.36], [-5.09, 2.58, 33.36], [-2.73, 0.13, 30.98], [-2.73, 2.58, 30.98], [-2.73, 2.65, 28.59], [-2.74, 0.12, 28.7], [-2.72, 0.07, 26.45], [-2.75, 2.5, 26.17], [-0.38, 5.03, 42.85], [-0.38, 2.58, 42.87], [-0.37, 7.48, 40.49], [-0.38, 5.03, 40.48], [-0.38, 5.03, 38.12], [-12.15, 0.13, 38.12], [-0.38, 2.58, 35.74], [-0.38, 5.03, 35.74], [-0.38, 5.03, 33.36], [-2.73, 5.03, 33.36], [-0.38, 2.58, 30.98], [-0.38, 5.03, 30.98], [-0.37, 5.01, 28.52], [-0.38, 2.61, 28.6], [-0.36, 2.56, 26.23], [-0.34, 5.07, 26.08], [-12.15, 2.58, 42.85], [-12.16, 0.13, 42.87], [-12.14, 5.04, 40.49], [-12.15, 2.59, 40.48], [-12.15, 2.58, 38.12], [-9.8, 2.58, 38.12], [-12.15, 0.13, 35.74], [-12.15, 2.58, 35.74], [-12.15, 2.58, 33.36], [-0.38, 7.48, 33.36], [-12.15, 0.13, 30.98], [-12.15, 2.58, 30.98], [-12.16, 2.52, 28.64], [-12.13, 0.13, 28.57], [-12.0, 0.08, 25.81], [-12.24, 2.59, 26.17], [-9.8, 5.03, 42.85], [-9.8, 2.58, 42.87], [-9.79, -2.31, 40.49], [-9.8, 5.03, 40.48], [-9.8, 5.03, 38.12], [-7.44, 5.03, 38.12], [-9.8, 2.58, 35.74], [-9.8, 5.03, 35.74], [-9.8, 5.03, 33.36], [-12.15, 5.03, 33.36], [-9.8, 2.58, 30.98], [-9.8, 5.03, 30.98], [-9.81, 5.05, 28.62], [-9.82, 2.6, 28.62], [-9.91, 2.65, 26.34], [-9.95, 5.08, 26.27], [-7.44, -2.31, 42.85], [-7.45, 5.03, 42.87], [-7.43, 0.14, 40.49], [-7.44, -2.31, 40.48], [-7.44, -2.31, 38.12], [-5.09, 7.48, 38.12], [-7.44, 5.03, 35.74], [-7.44, -2.31, 35.74], [-7.44, -2.31, 33.36], [-9.8, -2.31, 33.36], [-7.44, 5.03, 30.98], [-7.44, -2.31, 30.98], [-7.43, -2.36, 28.63], [-7.47, 5.02, 28.58], [-7.63, 4.96, 25.85], [-7.37, -2.31, 26.17], [-2.73, 7.48, 42.85], [-2.74, 5.03, 42.87], [-2.72, 0.14, 40.49], [-2.73, 7.48, 40.48], [-2.73, 7.48, 38.12], [-0.38, 7.48, 38.12], [-2.73, 5.03, 35.74], [-2.73, 7.48, 35.74], [-2.73, 7.48, 33.36], [-5.09, 7.48, 33.36], [-2.73, 5.03, 30.98], [-2.73, 7.48, 30.98], [-2.74, 7.39, 28.67], [-2.74, 5.03, 28.59], [-2.76, 5.04, 25.69], [-2.73, 7.51, 26.2], [-0.38, 0.13, 42.85], [-0.38, 7.47, 42.87], [-0.37, 2.59, 40.49], [-0.38, 0.14, 40.48], [-0.38, 0.13, 38.12], [-12.15, 5.03, 38.12], [-0.38, 7.48, 35.74], [-0.38, 0.13, 35.74], [-0.38, 0.13, 33.36], [-2.73, 0.13, 33.36], [-0.38, 7.48, 30.98], [-0.38, 0.13, 30.98], [-0.39, 0.18, 28.72], [-0.39, 7.47, 28.67], [-0.43, 7.59, 26.45], [-0.44, 0.16, 26.47]], "relaxed_positions_A": [[-11.31, 3.27, 7.53], [-11.31, 0.01, 8.7], [-8.48, 1.64, 9.91], [-11.3, 0.0, 12.2], [-8.48, 1.63, 13.36], [-11.3, 3.26, 14.51], [-8.48, 1.63, 16.82], [-11.3, 3.26, 17.97], [-11.3, 0.0, 19.13], [-11.28, 3.25, 21.43], [-11.34, -0.03, 22.6], [-8.48, 1.57, 23.53], [-5.65, 3.27, 7.53], [-5.65, 0.01, 8.7], [-2.82, 1.64, 9.91], [-5.65, 0.0, 12.2], [-2.83, 1.63, 13.36], [-5.65, 3.26, 14.51], [-2.83, 1.63, 16.82], [-5.65, 3.26, 17.97], [-5.65, 0.0, 19.13], [-5.65, 3.26, 21.41], [-5.68, 0.01, 22.48], [-2.83, 1.58, 23.45], [-8.48, -1.62, 7.53], [-8.48, 4.9, 8.7], [-5.65, 6.53, 9.91], [-8.48, 4.89, 12.2], [-5.65, 6.53, 13.36], [-8.48, -1.63, 14.51], [-5.65, 6.53, 16.82], [-8.48, -1.63, 17.97], [-8.48, 4.89, 19.13], [-8.49, -1.65, 21.42], [-8.41, 4.87, 22.6], [-5.63, 6.56, 23.49], [-0.0, 3.27, 7.53], [-0.0, 0.01, 8.7], [-11.3, -3.26, 9.91], [0.0, 0.0, 12.2], [-11.3, -3.26, 13.36], [0.0, 3.26, 14.51], [-11.3, -3.26, 16.82], [0.0, 3.26, 17.97], [0.0, 0.0, 19.13], [-14.12, -1.64, 21.41], [-14.1, 4.9, 22.48], [-11.28, -3.33, 23.52], [-2.83, 8.16, 7.53], [-2.83, 4.9, 8.7], [-14.13, 1.64, 9.91], [-2.83, 4.89, 12.2], [0.0, 6.53, 13.36], [-2.83, 8.16, 14.51], [0.0, 6.53, 16.82], [-2.83, 8.16, 17.97], [-2.83, 4.89, 19.13], [-2.82, 8.15, 21.41], [-2.82, 4.88, 22.57], [-14.13, 1.66, 23.47], [-5.09, 0.14, 42.91], [-5.1, 7.48, 42.93], [-5.08, 2.59, 40.55], [-5.09, 0.14, 40.54], [-5.09, 0.14, 38.18], [-2.74, 0.14, 38.18], [-5.09, 7.48, 35.8], [-5.09, 0.14, 35.8], [-5.09, 0.14, 33.42], [-7.45, 0.14, 33.42], [-5.09, 7.48, 31.04], [-5.09, 0.14, 31.04], [-5.08, 0.18, 28.74], [-5.08, 7.46, 28.7], [-5.04, 7.57, 26.47], [-5.02, 0.16, 26.45], [-12.16, -2.31, 42.91], [-12.16, 5.03, 42.93], [-12.15, 0.15, 40.55], [-12.15, -2.3, 40.54], [-12.16, -2.31, 38.18], [-9.8, -2.31, 38.18], [-12.16, 5.03, 35.8], [-12.16, -2.31, 35.8], [-12.16, -2.31, 33.42], [-0.38, 2.59, 33.42], [-12.16, 5.03, 31.04], [-12.16, -2.31, 31.04], [-12.15, -2.27, 28.63], [-12.16, 5.02, 28.68], [-12.28, 4.98, 26.37], [-12.11, -2.36, 26.18], [-9.8, 0.14, 42.91], [-9.81, -2.31, 42.93], [-9.79, 2.59, 40.55], [-9.8, 0.14, 40.54], [-9.8, 0.14, 38.18], [-7.45, 0.14, 38.18], [-9.8, -2.31, 35.8], [-9.8, 0.14, 35.8], [-9.8, 0.14, 33.42], [-12.16, 0.14, 33.42], [-9.8, -2.31, 31.04], [-9.8, 0.14, 31.04], [-9.79, 0.15, 28.64], [-9.78, -2.3, 28.65], [-9.71, -2.26, 26.37], [-9.67, 0.18, 26.24], [-7.45, 2.59, 42.91], [-7.45, 0.14, 42.93], [-7.44, 5.04, 40.55], [-7.44, 2.59, 40.54], [-7.45, 2.59, 38.18], [-5.09, 2.59, 38.18], [-7.45, 0.14, 35.8], [-7.45, 2.59, 35.8], [-7.45, 2.59, 33.42], [-9.8, 2.59, 33.42], [-7.45, 0.14, 31.04], [-7.45, 2.59, 31.04], [-7.46, 2.62, 28.63], [-7.43, 0.13, 28.66], [-7.31, 0.08, 26.32], [-7.5, 2.54, 26.18], [-5.09, 5.03, 42.91], [-5.1, 2.59, 42.93], [-5.08, 7.49, 40.55], [-5.09, 5.04, 40.54], [-5.09, 5.03, 38.18], [-2.74, 5.03, 38.18], [-5.09, 2.59, 35.8], [-5.09, 5.03, 35.8], [-5.09, 5.03, 33.42], [-7.45, 5.03, 33.42], [-5.09, 2.59, 31.04], [-5.09, 5.03, 31.04], [-5.1, 5.02, 28.57], [-5.1, 2.61, 28.63], [-5.13, 2.59, 26.28], [-5.16, 5.07, 26.1], [-2.74, 2.59, 42.91], [-2.74, 0.14, 42.93], [-2.73, 5.04, 40.55], [-2.73, 2.59, 40.54], [-2.74, 2.59, 38.18], [-0.38, 2.59, 38.18], [-2.74, 0.14, 35.8], [-2.74, 2.59, 35.8], [-2.74, 2.59, 33.42], [-5.09, 2.59, 33.42], [-2.74, 0.14, 31.04], [-2.74, 2.59, 31.04], [-2.74, 2.65, 28.62], [-2.74, 0.13, 28.73], [-2.73, 0.09, 26.48], [-2.74, 2.51, 26.18], [-0.38, 5.03, 42.91], [-0.39, 2.59, 42.93], [-0.37, 7.49, 40.55], [-0.38, 5.04, 40.54], [-0.38, 5.03, 38.18], [-12.16, 0.14, 38.18], [-0.38, 2.59, 35.8], [-0.38, 5.03, 35.8], [-0.38, 5.03, 33.42], [-2.74, 5.03, 33.42], [-0.38, 2.59, 31.04], [-0.38, 5.03, 31.04], [-0.37, 5.02, 28.56], [-0.37, 2.61, 28.62], [-0.36, 2.58, 26.26], [-0.34, 5.07, 26.09], [-12.16, 2.59, 42.91], [-12.16, 0.14, 42.93], [-12.15, 5.04, 40.55], [-12.15, 2.59, 40.54], [-12.16, 2.59, 38.18], [-9.8, 2.59, 38.18], [-12.16, 0.14, 35.8], [-12.16, 2.59, 35.8], [-12.16, 2.59, 33.42], [-0.38, 7.48, 33.42], [-12.16, 0.14, 31.04], [-12.16, 2.59, 31.04], [-12.17, 2.52, 28.68], [-12.14, 0.13, 28.61], [-12.0, 0.08, 25.81], [-12.22, 2.59, 26.19], [-9.8, 5.03, 42.91], [-9.81, 2.59, 42.93], [-9.79, -2.3, 40.55], [-9.8, 5.04, 40.54], [-9.8, 5.03, 38.18], [-7.45, 5.03, 38.18], [-9.8, 2.59, 35.8], [-9.8, 5.03, 35.8], [-9.8, 5.03, 33.42], [-12.16, 5.03, 33.42], [-9.8, 2.59, 31.04], [-9.8, 5.03, 31.04], [-9.81, 5.05, 28.66], [-9.82, 2.59, 28.66], [-9.9, 2.64, 26.39], [-9.94, 5.07, 26.28], [-7.45, -2.31, 42.91], [-7.45, 5.03, 42.93], [-7.44, 0.15, 40.55], [-7.44, -2.3, 40.54], [-7.45, -2.31, 38.18], [-5.09, 7.48, 38.18], [-7.45, 5.03, 35.8], [-7.45, -2.31, 35.8], [-7.45, -2.31, 33.42], [-9.8, -2.31, 33.42], [-7.45, 5.03, 31.04], [-7.45, -2.31, 31.04], [-7.43, -2.36, 28.67], [-7.47, 5.02, 28.61], [-7.63, 4.97, 25.86], [-7.38, -2.31, 26.18], [-2.74, 7.48, 42.91], [-2.74, 5.03, 42.93], [-2.73, 0.15, 40.55], [-2.73, 7.48, 40.54], [-2.74, 7.48, 38.18], [-0.38, 7.48, 38.18], [-2.74, 5.03, 35.8], [-2.74, 7.48, 35.8], [-2.74, 7.48, 33.42], [-5.09, 7.48, 33.42], [-2.74, 5.03, 31.04], [-2.74, 7.48, 31.04], [-2.73, 7.4, 28.7], [-2.74, 5.03, 28.62], [-2.76, 5.02, 25.69], [-2.73, 7.51, 26.22], [-0.38, 0.14, 42.91], [-0.39, 7.48, 42.93], [-0.37, 2.59, 40.55], [-0.38, 0.14, 40.54], [-0.38, 0.14, 38.18], [-12.16, 5.03, 38.18], [-0.38, 7.48, 35.8], [-0.38, 0.14, 35.8], [-0.38, 0.14, 33.42], [-2.74, 0.14, 33.42], [-0.38, 7.48, 31.04], [-0.38, 0.14, 31.04], [-0.39, 0.18, 28.75], [-0.39, 7.46, 28.7], [-0.43, 7.57, 26.47], [-0.44, 0.16, 26.47]], "largest_force_eV_per_A": 0.028}, "run_times": ["structure search with the learned potential PET-MAD and D3 (252 atoms): 155 s on 16 vCPUs (Intel Xeon).", "r²SCAN+rVV10 potentials and edges of a bulk crystal in our DFT code, 2 runs (2 to 3 atoms): 5 s each on 16 vCPUs (AMD EPYC).", "HSE06 band edges of a bulk crystal in our DFT code, 2 runs (2 to 3 atoms): 4 to 5 s each on 16 vCPUs (AMD EPYC).", "r²SCAN+rVV10 relaxation of a slab in our DFT code, 3 runs (60 to 252 atoms): 34 to 469 s each on 16 vCPUs (AMD EPYC, Intel Xeon).", "r²SCAN+rVV10 single point of a slab in our DFT code, 3 runs (60 to 252 atoms): 40 to 249 s each on 16 vCPUs (AMD EPYC, Intel Xeon)."]}